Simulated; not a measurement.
{"material": "Cmcm CaAg(001) on P6₃mc CdSe(10-10)", "family": "metals on semiconductors and insulators", "design": {"substrate": "CdSe", "film": "CaAg", "fit": 1}, "method": "One abrupt interface between two stoichiometric slabs in vacuum, at 0 K, with the film strained to the substrate. Indices are on the axes of each space group's standard setting. Each crystal was relaxed beforehand in r²SCAN+rVV10 in VASP. The learned potential PET-MAD ranked its faces and endings, and with D3 chose the arrangement, and but for magnetic metals and some other magnets set the film's thinning and inner displacements and each slab's far face, which DFT holds as they are. r²SCAN+rVV10 in our DFT code (PAW, 480 eV, dipole correction) relaxed up to 6 Å on each side of the interface, and the same atoms of each slab alone, for up to three pairs of endings. The values are those of the pair with the highest work of separation less the cost of its two cuts, which is the potential's less what the bare slabs gain in DFT. Band edges are those of the unstrained bulk crystals in HSE06, plus any spin–orbit shift from r²SCAN in VASP, lined up by the atoms' potentials in each slab's middle, and followed to the interface along any field there.", "check_against_measurements": {"summary": "The barriers were compared with published measurements on 249 pairs, whatever face was measured and with a pair's two barriers related by its measured gap, and were 0.45 eV off for electrons and 0.53 for holes (root mean square), with the largest misses on wide gaps. Their differences between two substrates under one metal beat predicting none, though for electrons only narrowly without the gaps of over 5 eV, but those between two metals on one substrate didn't: they were 0.44 eV off against 0.38, though 70% of those measured at 0.2 eV or more had the right sign. The works were compared with those of 62 pairs, mostly from liquid drops on ceramics or glass and then raised by 28% (the median by which the solid metals' calculated surface energies exceed their liquids' measured surface tensions), and were 0.76 J/m² too high on average, most of all on nitrides, SiC and diamond, and their differences were worse than predicting none (1.04 against 0.54 J/m²). The dipole is unchecked. Where two metals' barriers were calculated to differ by 0.65 eV or more, the measured difference was typically a third of that, so a ranking of metals is the calculation's, and may not hold in real contacts. The 25 electron barriers that were calculated at 0.6 eV or less, with 1.5 eV or more for holes, were 0.5 eV too low on average. About a fifth of the library was added after this comparison: most of its magnets, ordered alloys and semimetals, every crystal of over 24 atoms, and those with Pr, Nd or a noble gas. Eleven electron barriers with those metals, seven of them Cr's, were then 0.77 eV off, or 0.43 without Cr on BN, which was 2.2 eV too low. Three more were stopped unfinished.", "properties": {"electron barrier": {"bar": "missed, with an error in a change of substrate of 0.63 eV, against a bar of 0.40 and 1.31 for predicting no change", "least_change_taken_as_resolved": "0.65 eV"}, "hole barrier": {"bar": "missed, with an error in a change of substrate of 0.80 eV, against a bar of 0.40 and 1.71 for predicting no change", "least_change_taken_as_resolved": "0.8 eV"}}, "failed": {"a barrier's change between two metals on one substrate": "an error of 0.44 eV, against a bar of 0.40 and 0.38 for predicting no change", "work of separation": "an error in a change of 1.04 J/m², against a bar of 0.45 and 0.54 for predicting no change"}}, "known_limit": "Against measurements of liquid metals on crystals with a gap, this method's works of separation did worse than predicting no change. They are those of ideal, clean faces, and can be many times the measured ones, above all on diamond, SiC and nitrides.", "warnings": ["Nothing tests how far the two crystals would react in time, or whether this interface could be grown. Other faces, endings or oxygen contents can give very different values."], "caution": "Some of these results are doubtful; see the notes after them.", "substrate": {"formula": "CdSe", "space_group": "P6_3mc", "lattice_lengths_A": [4.328, 4.328, 7.049], "face": "(10-10)", "cells_in_the_ending": 1, "outer_planes_before_relaxing": "CdSe, CdSe at 1.2 Å", "on_the_relaxed_bare_face": "each element's outermost atom lies at a depth of 0.0 Å for Se and 0.8 Å for Cd", "hse06_gap_eV": 1.46, "r2scan_rvv10_gap_without_spin_orbit_coupling_eV": 1.08, "spin_orbit_coupling_included": true, "bare_ionisation_energy_eV": 6.23, "bare_electron_affinity_eV": 4.77}, "film": {"formula": "CaAg", "space_group": "Cmcm", "lattice_lengths_A": [3.979, 11.276, 4.695], "face": "(001)", "cells_in_the_ending": 1, "outer_planes_before_relaxing": "CaAg, CaAg at 2.3 Å", "on_the_relaxed_bare_face": "each element's outermost atom lies at a depth of 0.0 Å for Ca and 0.1 Å for Ag", "note": "The lattice lengths are the unstrained crystal's, and the bare levels the strained film's.", "bare_work_function_eV": 3.22}, "fit": "7 cells of CaAg(001) on 5 of CdSe(10-10), with [010] along [2-423], in 152.5 Å² and 190 atoms; the film is strained by −1.0% and −1.9% in the plane and +1.5% along its normal", "values": {"electron_barrier_eV": -0.27, "hole_barrier_eV": 1.73, "work_of_separation_J_per_m2": 1.2, "shortest_distance_across_A": 2.7, "interface_dipole_eV": -1.28}, "standard_errors": {"electron_barrier_eV": 0.27, "hole_barrier_eV": 0.27, "interface_dipole_eV": 0.27}, "definitions": {"electron_barrier_eV": "The substrate's conduction edge less the Fermi level.", "hole_barrier_eV": "The Fermi level less the substrate's valence edge.", "work_of_separation_J_per_m2": "The energy to part the interface into two relaxed slabs, with the film still strained.", "shortest_distance_across_A": "The shortest distance between an atom of the substrate and one of the film.", "interface_dipole_eV": "How far joining raises the film's levels against the substrate's, from where a common vacuum level puts them.", "standard_errors": "Rough allowances for tied endings, a field in a slab, charge in r²SCAN's bands or a semimetal's gap on the k-mesh. They aren't statistical, and leave out the method's own error."}, "search": ["the learned potential PET-MAD, with D3's dispersion, relaxed 32 placings, and has a work of separation of 1.22 J/m² for this one", "CdSe ends, before relaxing and in one cell of its face, in CdSe, CdSe at 1.2 Å", "CaAg ends, before relaxing and in one cell of its face, in CaAg, CaAg at 2.3 Å"], "other_endings": [], "bonding": "shortest distance across 2.70 Å (Ag–Cd, the film's atom first); contacts within 1.17 times their covalent radii and 0.7 Å of both atoms' shortest: Ag–Cd 5.9 per nm² at 2.70–2.92 Å, Ag–Se 2.6 per nm² at 2.80–3.05 Å, Ca–Se 9.2 per nm² at 2.83–3.39 Å, Ca–Cd 7.2 per nm² at 3.02–3.63 Å", "structure": {"cell_A": [[-8.657, 7.049, 0.0], [-4.328, -14.097, 0.0], [0.0, 0.0, 44.8]], "symbols": "Cd Se Cd Se Cd Se Cd Se Cd Se Cd Se Cd Se Cd Se Cd Se Cd Se Cd Se Cd Se Cd Se Cd Se Cd Se Cd Se Cd Se Cd Se Cd Se Cd Se Cd Se Cd Se Cd Se Cd Se Cd Se Cd Se Cd Se Cd Se Cd Se Cd Se Cd Se Cd Se Cd Se Cd Se Cd Se Cd Se Cd Se Cd Se Cd Se Cd Se Cd Se Cd Se Cd Se Cd Se Cd Se Cd Se Cd Se Cd Se Cd Se Cd Se Cd Se Cd Se Cd Se Cd Se Cd Se Cd Se Cd Se Cd Se Cd Se Cd Se Ca Ag Ca Ag Ca Ag Ca Ag Ca Ag Ca Ag Ca Ag Ca Ag Ca Ag Ca Ag Ca Ag Ca Ag Ca Ag Ca Ag Ca Ag Ca Ag Ca Ag Ca Ag Ca Ag Ca Ag Ca Ag Ca Ag Ca Ag Ca Ag Ca Ag Ca Ag Ca Ag Ca Ag Ca Ag Ca Ag Ca Ag Ca Ag Ca Ag Ca Ag Ca Ag", "substrate_atoms": 120, "positions_from_the_learned_potential_A": [[-6.49, -0.51, 7.43], [-6.49, -2.89, 6.6], [-8.66, -3.52, 7.95], [-8.66, -6.24, 8.06], [-4.33, -0.05, 10.58], [-4.33, -2.7, 10.5], [-6.49, -3.53, 11.78], [-6.49, -6.18, 11.78], [-6.49, -0.0, 14.28], [-6.49, -2.65, 14.28], [-8.66, -3.53, 15.53], [-8.66, -6.18, 15.53], [-4.33, -0.0, 18.02], [-4.33, -2.65, 18.02], [-6.49, -3.53, 19.27], [-6.49, -6.18, 19.27], [-6.49, -0.0, 21.77], [-6.49, -2.65, 21.77], [-8.64, -3.55, 22.91], [-8.64, -6.18, 22.96], [-4.18, -0.06, 25.25], [-4.67, -2.63, 25.4], [-7.08, -2.67, 26.59], [-6.62, -5.71, 26.81], [-10.82, -7.56, 7.43], [-6.49, 4.15, 6.6], [-8.66, 3.52, 7.95], [-8.66, 0.8, 8.06], [-8.66, -7.09, 10.58], [-8.66, -9.74, 10.5], [-6.49, 3.52, 11.78], [-6.49, 0.87, 11.78], [-10.82, -7.05, 14.28], [-6.49, 4.39, 14.28], [-8.66, 3.52, 15.53], [-8.66, 0.87, 15.53], [-8.66, -7.05, 18.02], [-8.66, -9.7, 18.02], [-6.49, 3.52, 19.27], [-6.49, 0.87, 19.27], [-10.82, -7.05, 21.77], [-6.49, 4.39, 21.77], [-8.65, 3.62, 23.15], [-8.65, 0.97, 22.95], [-8.32, -7.22, 25.3], [-7.97, -9.87, 25.39], [-5.9, 3.28, 26.37], [-6.51, 0.68, 26.63], [-2.16, -0.51, 7.43], [-2.16, -2.89, 6.6], [-4.33, -3.52, 7.95], [-4.33, -6.24, 8.06], [-8.66, 7.0, 10.58], [-8.66, 4.35, 10.5], [-2.16, -3.53, 11.78], [-2.16, -6.18, 11.78], [-2.16, -0.0, 14.28], [-2.16, -2.65, 14.28], [-4.33, -3.53, 15.53], [-4.33, -6.18, 15.53], [-8.66, 7.05, 18.02], [-8.66, 4.39, 18.02], [-2.16, -3.53, 19.27], [-2.16, -6.18, 19.27], [-2.16, -0.0, 21.77], [-2.16, -2.65, 21.77], [-4.33, -3.61, 22.94], [-4.34, -6.24, 23.09], [-8.68, 6.74, 25.39], [-8.45, 4.1, 25.91], [-3.19, -3.39, 27.47], [-2.21, -6.09, 26.66], [-6.49, -7.56, 7.43], [-6.49, -9.94, 6.6], [-4.33, 3.52, 7.95], [-4.33, 0.8, 8.06], [-4.33, -7.09, 10.58], [-4.33, -9.74, 10.5], [-6.49, -10.57, 11.78], [-2.16, 0.87, 11.78], [-6.49, -7.05, 14.28], [-6.49, -9.7, 14.28], [-4.33, 3.52, 15.53], [-4.33, 0.87, 15.53], [-4.33, -7.05, 18.02], [-4.33, -9.7, 18.02], [-6.49, -10.57, 19.27], [-2.16, 0.87, 19.27], [-6.49, -7.05, 21.77], [-6.49, -9.7, 21.77], [-8.66, -10.52, 22.91], [-4.34, 0.94, 22.91], [-4.56, -6.99, 25.6], [-4.38, -9.65, 25.94], [-8.29, -8.95, 28.04], [-2.11, 0.54, 26.81], [-10.82, -0.51, 7.43], [-10.82, -2.89, 6.6], [-4.33, -10.57, 7.95], [-4.33, -13.29, 8.06], [-8.66, -0.05, 10.58], [-8.66, -2.7, 10.5], [-10.82, -3.53, 11.78], [-10.82, -6.18, 11.78], [-10.82, -0.0, 14.28], [-10.82, -2.65, 14.28], [-4.33, -10.57, 15.53], [-4.33, -13.23, 15.53], [-8.66, -0.0, 18.02], [-8.66, -2.65, 18.02], [-10.82, -3.53, 19.27], [-10.82, -6.18, 19.27], [-10.82, -0.0, 21.77], [-10.82, -2.65, 21.77], [-4.32, -10.44, 23.24], [-4.33, -13.19, 23.09], [-8.81, -0.09, 25.29], [-9.31, -2.68, 25.29], [-10.95, -4.02, 27.19], [-10.64, -6.71, 26.56], [-8.73, -6.22, 38.2], [-6.3, -8.2, 38.16], [-5.59, -6.26, 35.9], [-8.01, -4.28, 35.91], [-8.68, -6.25, 33.56], [-6.24, -8.27, 33.56], [-5.52, -6.35, 31.44], [-8.05, -4.36, 31.28], [-8.85, -6.0, 28.75], [-5.93, -7.66, 28.8], [-3.17, -8.24, 38.2], [-9.39, -3.17, 38.16], [-8.68, -1.23, 35.9], [-2.45, -6.3, 35.91], [-3.11, -8.26, 33.56], [-9.33, -3.23, 33.56], [-8.67, -1.24, 31.37], [-2.35, -6.37, 31.23], [-2.84, -8.33, 28.42], [-8.97, -2.94, 28.89], [-6.26, -3.2, 38.2], [-3.83, -5.18, 38.16], [-3.11, -3.24, 35.9], [-5.54, -1.26, 35.91], [-6.21, -3.23, 33.56], [-3.76, -5.25, 33.56], [-2.99, -3.31, 31.15], [-5.53, -1.29, 31.21], [-6.0, -3.68, 29.21], [-3.79, -5.6, 29.05], [-9.35, 1.83, 38.2], [-6.92, -0.14, 38.16], [-6.2, 1.79, 35.9], [-8.63, 3.77, 35.91], [-9.3, 1.81, 33.56], [-6.85, -0.21, 33.56], [-6.35, 1.71, 31.32], [-8.57, 3.9, 31.06], [-8.81, 2.04, 28.3], [-7.17, -0.81, 28.87], [-3.78, -0.18, 38.2], [-1.35, -2.16, 38.16], [-0.64, -0.22, 35.9], [-3.07, 1.76, 35.91], [-3.73, -0.21, 33.56], [-1.29, -2.23, 33.56], [-0.73, -0.09, 31.26], [-3.23, 1.83, 31.06], [-4.13, -0.19, 28.67], [-1.44, -1.95, 28.96], [-6.88, 4.85, 38.2], [-4.45, 2.88, 38.16], [-8.06, -9.28, 35.9], [-10.49, -7.3, 35.91], [-6.82, 4.83, 33.56], [-4.38, 2.81, 33.56], [-8.07, -9.22, 31.15], [-10.57, -7.17, 31.15], [-7.14, 5.36, 28.56], [-4.97, 2.86, 29.06], [-5.64, -11.26, 38.2], [-11.87, -6.19, 38.16], [-11.15, -4.25, 35.9], [-4.92, -9.32, 35.91], [-5.59, -11.28, 33.56], [-11.8, -6.25, 33.56], [-11.15, -4.08, 31.15], [-4.95, -9.29, 30.95], [-5.85, -11.03, 28.1], [-12.12, -5.82, 29.05]], "relaxed_positions_A": [[-6.49, -0.51, 7.43], [-6.49, -2.89, 6.6], [-8.66, -3.52, 7.95], [-8.66, -6.24, 8.06], [-4.33, -0.05, 10.58], [-4.33, -2.7, 10.5], [-6.49, -3.53, 11.78], [-6.49, -6.18, 11.78], [-6.49, -0.0, 14.28], [-6.49, -2.65, 14.28], [-8.66, -3.53, 15.53], [-8.66, -6.18, 15.53], [-4.33, -0.0, 18.02], [-4.33, -2.65, 18.02], [-6.49, -3.53, 19.27], [-6.49, -6.18, 19.27], [-6.49, -0.0, 21.77], [-6.49, -2.65, 21.77], [-8.63, -3.56, 22.93], [-8.64, -6.19, 22.95], [-4.22, -0.06, 25.27], [-4.71, -2.64, 25.41], [-7.12, -2.65, 26.72], [-6.58, -5.79, 26.84], [-10.82, -7.56, 7.43], [-6.49, 4.15, 6.6], [-8.66, 3.52, 7.95], [-8.66, 0.8, 8.06], [-8.66, -7.09, 10.58], [-8.66, -9.74, 10.5], [-6.49, 3.52, 11.78], [-6.49, 0.87, 11.78], [-10.82, -7.05, 14.28], [-6.49, 4.39, 14.28], [-8.66, 3.52, 15.53], [-8.66, 0.87, 15.53], [-8.66, -7.05, 18.02], [-8.66, -9.7, 18.02], [-6.49, 3.52, 19.27], [-6.49, 0.87, 19.27], [-10.82, -7.05, 21.77], [-6.49, 4.39, 21.77], [-8.65, 3.62, 23.19], [-8.66, 0.98, 22.91], [-8.33, -7.21, 25.32], [-7.97, -9.87, 25.41], [-5.94, 3.33, 26.48], [-6.54, 0.7, 26.59], [-2.16, -0.51, 7.43], [-2.16, -2.89, 6.6], [-4.33, -3.52, 7.95], [-4.33, -6.24, 8.06], [-8.66, 7.0, 10.58], [-8.66, 4.35, 10.5], [-2.16, -3.53, 11.78], [-2.16, -6.18, 11.78], [-2.16, -0.0, 14.28], [-2.16, -2.65, 14.28], [-4.33, -3.53, 15.53], [-4.33, -6.18, 15.53], [-8.66, 7.05, 18.02], [-8.66, 4.39, 18.02], [-2.16, -3.53, 19.27], [-2.16, -6.18, 19.27], [-2.16, -0.0, 21.77], [-2.16, -2.65, 21.77], [-4.32, -3.59, 22.98], [-4.34, -6.23, 23.06], [-8.69, 6.75, 25.38], [-8.51, 4.13, 25.86], [-3.2, -3.39, 27.47], [-2.21, -6.12, 26.71], [-6.49, -7.56, 7.43], [-6.49, -9.94, 6.6], [-4.33, 3.52, 7.95], [-4.33, 0.8, 8.06], [-4.33, -7.09, 10.58], [-4.33, -9.74, 10.5], [-6.49, -10.57, 11.78], [-2.16, 0.87, 11.78], [-6.49, -7.05, 14.28], [-6.49, -9.7, 14.28], [-4.33, 3.52, 15.53], [-4.33, 0.87, 15.53], [-4.33, -7.05, 18.02], [-4.33, -9.7, 18.02], [-6.49, -10.57, 19.27], [-2.16, 0.87, 19.27], [-6.49, -7.05, 21.77], [-6.49, -9.7, 21.77], [-8.66, -10.52, 22.96], [-4.33, 0.94, 22.9], [-4.53, -7.0, 25.58], [-4.38, -9.65, 25.89], [-8.37, -8.92, 28.04], [-2.12, 0.54, 26.81], [-10.82, -0.51, 7.43], [-10.82, -2.89, 6.6], [-4.33, -10.57, 7.95], [-4.33, -13.29, 8.06], [-8.66, -0.05, 10.58], [-8.66, -2.7, 10.5], [-10.82, -3.53, 11.78], [-10.82, -6.18, 11.78], [-10.82, -0.0, 14.28], [-10.82, -2.65, 14.28], [-4.33, -10.57, 15.53], [-4.33, -13.23, 15.53], [-8.66, -0.0, 18.02], [-8.66, -2.65, 18.02], [-10.82, -3.53, 19.27], [-10.82, -6.18, 19.27], [-10.82, -0.0, 21.77], [-10.82, -2.65, 21.77], [-4.32, -10.44, 23.25], [-4.33, -13.18, 23.05], [-8.82, -0.09, 25.27], [-9.29, -2.67, 25.28], [-10.95, -3.96, 27.17], [-10.68, -6.65, 26.55], [-8.7, -6.25, 38.25], [-6.27, -8.23, 38.21], [-5.55, -6.29, 35.95], [-7.98, -4.31, 35.95], [-8.65, -6.27, 33.61], [-6.2, -8.3, 33.61], [-5.5, -6.38, 31.47], [-8.09, -4.39, 31.31], [-8.86, -5.95, 28.74], [-5.94, -7.75, 28.8], [-3.13, -8.26, 38.25], [-9.36, -3.19, 38.21], [-8.64, -1.26, 35.95], [-2.41, -6.32, 35.95], [-3.08, -8.29, 33.61], [-9.29, -3.26, 33.61], [-8.62, -1.26, 31.41], [-2.35, -6.4, 31.25], [-2.87, -8.31, 28.54], [-8.97, -2.93, 28.96], [-6.22, -3.23, 38.25], [-3.79, -5.21, 38.21], [-3.08, -3.27, 35.95], [-5.51, -1.29, 35.95], [-6.17, -3.25, 33.61], [-3.73, -5.27, 33.61], [-2.94, -3.32, 31.18], [-5.49, -1.25, 31.26], [-6.0, -3.6, 29.36], [-3.81, -5.55, 29.1], [-9.32, 1.8, 38.25], [-6.88, -0.17, 38.21], [-6.17, 1.76, 35.95], [-8.6, 3.75, 35.95], [-9.26, 1.78, 33.61], [-6.82, -0.24, 33.61], [-6.33, 1.71, 31.35], [-8.56, 3.9, 31.09], [-8.77, 2.04, 28.32], [-7.12, -0.74, 28.93], [-3.75, -0.21, 38.25], [-1.32, -2.19, 38.21], [-0.6, -0.25, 35.95], [-3.03, 1.73, 35.95], [-3.7, -0.23, 33.61], [-1.25, -2.25, 33.61], [-0.72, -0.09, 31.29], [-3.24, 1.83, 31.1], [-4.1, -0.15, 28.72], [-1.44, -1.98, 28.98], [-6.84, 4.83, 38.25], [-4.41, 2.85, 38.21], [-8.03, -9.31, 35.95], [-10.45, -7.33, 35.95], [-6.79, 4.8, 33.61], [-4.35, 2.78, 33.61], [-8.09, -9.23, 31.16], [-10.57, -7.14, 31.17], [-7.16, 5.43, 28.59], [-4.94, 2.85, 29.07], [-5.61, -11.29, 38.25], [-11.83, -6.21, 38.21], [-11.12, -4.28, 35.95], [-4.89, -9.34, 35.95], [-5.55, -11.31, 33.61], [-11.77, -6.28, 33.61], [-11.14, -4.07, 31.2], [-5.0, -9.33, 30.99], [-5.9, -11.01, 28.03], [-12.12, -5.74, 29.08]], "largest_force_eV_per_A": 0.023}, "notes_on_the_results": {"warnings": ["The Fermi level has reached r²SCAN's own conduction band, whose carriers hold it back, so the barriers are less sure. The edges are read just behind the relaxed atoms.", "A negative barrier's size isn't reliable, since the edges were corrected after the charge had settled, and the k-mesh misses the band's extremum. It means that there is little or no barrier, and that the other is about the gap.", "The joined cell has rearranged, moving an atom of Cd in CdSe by 2.8 Å, and another search could end elsewhere.", "The crystals have begun to react or mix, and the values include that. These atoms have lost at least half of their shortest bonds to their own crystal, and are bonded to the other: 1 Cd of CdSe (from Se to Ag)."]}, "run_times": ["structure search with the learned potential PET-MAD and D3 (190 atoms): 446 s on 16 vCPUs (AMD EPYC).", "r²SCAN+rVV10 potentials and edges of a bulk crystal in our DFT code (4 atoms): 6 s on 16 vCPUs (AMD EPYC).", "HSE06 band edges of a bulk crystal in our DFT code (4 atoms): 26 s on 16 vCPUs (Intel Xeon).", "r²SCAN+rVV10 relaxation of a slab in our DFT code, 2 runs (120 to 190 atoms): 291 to 1,172 s each on 16 vCPUs (Intel Xeon).", "r²SCAN+rVV10 single point of a slab in our DFT code (190 atoms): 244 s on 60 vCPUs (AMD EPYC).", "r²SCAN+rVV10 single point of a slab in our DFT code (120 atoms): 366 s on 16 vCPUs (Intel Xeon).", "r²SCAN+rVV10 relaxation of a slab in our DFT code (70 atoms): 358 s on 16 vCPUs (Intel Xeon).", "r²SCAN+rVV10 single point of a slab in our DFT code (70 atoms): 297 s on 16 vCPUs (Intel Xeon)."]}